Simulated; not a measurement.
{"series": "Ideal strengths of MnP-type PdSi", "what_changes": "the load", "about": "These values are gathered from the members' own records, and the series may have further members that aren't given here. A pair of members is compared in the methods that have both. The methods disagree on it if two put it in opposite orders, each by more than any stated margin, and it's otherwise too close to tell if one is within that margin. Signs are counted likewise. A percentage is null where the mean size is within the margin. Agreement between methods doesn't show that they're right.", "quantities": [{"quantity": "the peak stress, in GPa", "methods_and_checks": [{"for": ["tension along [0 0 1]", "tension along [0 1 0]", "tension along [1 0 0]"], "about": "The ideal strength is the first peak of the true stress against the engineering strain, along a path that keeps the cell's periodicity and the symmetry that the load leaves. It is an upper bound for a crystal with no defects, and real ones usually fail far below it. Each functional followed its own path in VASP 6.6.1 (a patched build). On the cases calculated so far, the main method missed its check against published measurements, most of them taken from abstracts or at second hand: the limit in tension should be at least the strength of the best whiskers, nanowires and sheets, and was 2.4 times that at the median of 31 axes. But it was over 10% below in 5, mostly fcc metals along [1 1 0], whose measurements are themselves doubtful. Over all, the order was right in 84% of the pairs whose measurements differ by over 30%."}, {"for": ["shear on (0 0 1) along [0 1 0]", "shear on (0 1 0) along [1 0 0]", "shear on (1 0 1) along [0 1 0]"], "about": "The ideal strength is the first peak of the true stress against the engineering strain, along a path that keeps the cell's periodicity and the symmetry that the load leaves. It is an upper bound for a crystal with no defects, and real ones usually fail far below it. Each functional followed its own path in VASP 6.6.1 (a patched build). On the cases calculated so far, the main method missed its check against published measurements, most of them taken from abstracts or at second hand: a crystal's lowest limit in shear differed from the stress at an indenter's first pop-in by 38% (1.9 GPa) at the median of 22 crystals, and was the higher in 12, and the order was right in 83% of the pairs whose measurements differ by over 30%."}], "members": [{"member": "tension along [0 0 1]", "r2SCAN": 11.7, "PBEsol": 11.6, "RPBE": 9.76}, {"member": "tension along [0 1 0]", "note": "In r²SCAN the path becomes unstable at very roughly 12.5% strain and 12.1 GPa, which is 80% of its highest stress, by a long elastic wave that runs along about (0, -1, 0) in x, y and z and moves the atoms along (0, 0, 1). The tests place it only between 12.0 and 14.0 GPa. Beyond that the crystal would leave this path. It may fail there, or turn into a less symmetric form that carries more, which wasn't followed.", "r2SCAN": 15.2, "PBEsol": 13.3, "RPBE": 12.2}, {"member": "tension along [1 0 0]", "note": "In r²SCAN the path becomes unstable at about 14.7% strain and 13.4 GPa, which is 91% of its highest stress, by a soft phonon at q = (0, 0.5, 0). Beyond that the crystal would leave this path. It may fail there, or turn into a less symmetric form that carries more, which wasn't followed.", "r2SCAN": 14.7, "PBEsol": 14.8, "RPBE": 12.8}, {"member": "shear on (0 0 1) along [0 1 0]", "note": "In r²SCAN the path becomes unstable at about 17.4% strain and 7.57 GPa, which is 85% of its highest stress, by a soft phonon at q = (0.5, 0.5, 0.5). Beyond that the crystal would leave this path. It may fail there, or turn into a less symmetric form that carries more, which wasn't followed. In r²SCAN the structure changes abruptly, or the stress dips, just past 10.5% strain and 7.16 GPa, so its highest stress may be another form's. In PBEsol the structure changes abruptly, or the stress dips, just past 10.5% strain and 7.19 GPa, so its highest stress may be another form's.", "RPBE": 7.43}, {"member": "shear on (0 1 0) along [1 0 0]", "r2SCAN": 8.99, "PBEsol": 9.95, "RPBE": 7.78}, {"member": "shear on (1 0 1) along [0 1 0]", "r2SCAN": 9.6, "PBEsol": 10.5, "RPBE": 8.41}]}, {"quantity": "the strain at the peak, in per cent", "methods_and_checks": [{"for": ["tension along [0 0 1]", "tension along [0 1 0]", "tension along [1 0 0]"], "about": "The ideal strength is the first peak of the true stress against the engineering strain, along a path that keeps the cell's periodicity and the symmetry that the load leaves. It is an upper bound for a crystal with no defects, and real ones usually fail far below it. Each functional followed its own path in VASP 6.6.1 (a patched build). On the cases calculated so far, the main method missed its check against published measurements, most of them taken from abstracts or at second hand: the limit in tension should be at least the strength of the best whiskers, nanowires and sheets, and was 2.4 times that at the median of 31 axes. But it was over 10% below in 5, mostly fcc metals along [1 1 0], whose measurements are themselves doubtful. Over all, the order was right in 84% of the pairs whose measurements differ by over 30%."}, {"for": ["shear on (0 0 1) along [0 1 0]", "shear on (0 1 0) along [1 0 0]", "shear on (1 0 1) along [0 1 0]"], "about": "The ideal strength is the first peak of the true stress against the engineering strain, along a path that keeps the cell's periodicity and the symmetry that the load leaves. It is an upper bound for a crystal with no defects, and real ones usually fail far below it. Each functional followed its own path in VASP 6.6.1 (a patched build). On the cases calculated so far, the main method missed its check against published measurements, most of them taken from abstracts or at second hand: a crystal's lowest limit in shear differed from the stress at an indenter's first pop-in by 38% (1.9 GPa) at the median of 22 crystals, and was the higher in 12, and the order was right in 83% of the pairs whose measurements differ by over 30%."}], "members": [{"member": "tension along [0 0 1]", "r2SCAN": 15.0, "PBEsol": 15.0, "RPBE": 15.0}, {"member": "tension along [0 1 0]", "note": "In r²SCAN the path becomes unstable at very roughly 12.5% strain and 12.1 GPa, which is 80% of its highest stress, by a long elastic wave that runs along about (0, -1, 0) in x, y and z and moves the atoms along (0, 0, 1). The tests place it only between 12.0 and 14.0 GPa. Beyond that the crystal would leave this path. It may fail there, or turn into a less symmetric form that carries more, which wasn't followed.", "r2SCAN": 20.0, "PBEsol": 17.5, "RPBE": 20.0}, {"member": "tension along [1 0 0]", "note": "In r²SCAN the path becomes unstable at about 14.7% strain and 13.4 GPa, which is 91% of its highest stress, by a soft phonon at q = (0, 0.5, 0). Beyond that the crystal would leave this path. It may fail there, or turn into a less symmetric form that carries more, which wasn't followed.", "r2SCAN": 17.5, "PBEsol": 21.4, "RPBE": 20.0}, {"member": "shear on (0 0 1) along [0 1 0]", "note": "In r²SCAN the path becomes unstable at about 17.4% strain and 7.57 GPa, which is 85% of its highest stress, by a soft phonon at q = (0.5, 0.5, 0.5). Beyond that the crystal would leave this path. It may fail there, or turn into a less symmetric form that carries more, which wasn't followed. In r²SCAN the structure changes abruptly, or the stress dips, just past 10.5% strain and 7.16 GPa, so its highest stress may be another form's. In PBEsol the structure changes abruptly, or the stress dips, just past 10.5% strain and 7.19 GPa, so its highest stress may be another form's.", "RPBE": 25.8}, {"member": "shear on (0 1 0) along [1 0 0]", "r2SCAN": 21.0, "PBEsol": 19.1, "RPBE": 19.2}, {"member": "shear on (1 0 1) along [0 1 0]", "r2SCAN": 14.0, "PBEsol": 15.8, "RPBE": 14.9}]}]}